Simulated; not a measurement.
{"formula": "RaInIO6", "space_group": "P312", "property": "Bader charges", "method": {"name": "r²SCAN, with Bader's analysis of the density", "program": "our DFT code", "known_error": "In our tests on over 100 crystals, our DFT code's and VASP's mean charges of an element differed by 0.01 e in the median, and by about 0.3 e at most, in perchlorates, where our DFT code's match a calculation with all the electrons."}, "notes": ["A Bader charge is not an oxidation state: in a salt it's usually smaller, and in an alloy it also counts how the atoms share the space.", "Our own script averages the atoms' charges, and gives any maximum of the density on a bond between two like atoms of a non-metal or metalloid to those atoms.", "The values leave out spin–orbit coupling.", "The remaining notes are on the crystal's structure and ground state.", "Nearly all the compounds of Ra from which the hull is built are copies of like elements' compounds, so a missing competing phase is likelier than usual.", "The gap in r²SCAN is typically 20 to 30% too narrow, by our tests."], "values": {"mean_charges_e": {"Ra": 1.75, "In": 1.99, "I": 3.61, "O": -1.23}, "mean_basin_volumes_Å3": {"Ra": 30.5, "In": 12.2, "I": 8.6, "O": 16.4}}, "structure": {"cell": {"a": 5.458, "c": 5.866}, "sites": [["Ra", "1a", 0, 0, 0], ["In", "1d", "1/3", "2/3", 0.5], ["I", "1f", "2/3", "1/3", 0.5], ["O", "6l", 0.4, 0.0376, 0.6875]], "relaxed_in": "r²SCAN", "starting_structure": "a guess, made by putting other elements into another crystal's structure, with its cell estimated from like compounds, by learned potentials and a fit to DFT's volumes"}, "ground_state": {"method": "r²SCAN", "program": "our DFT code", "energy_above_hull_meV_per_atom": 0, "magnetic_order": "none"}, "run_times": {"this_property": ["Our DFT code, r²SCAN single point with Bader charges (9 atoms, 7×7×7 k-mesh): 25 s on 4 vCPUs (Intel Xeon)."]}}